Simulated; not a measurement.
{"formula": "CuSbSe", "space_group": "Pnma", "property": "plasma frequency and Fermi velocity", "method": {"name": "r²SCAN", "program": "The DFT code and BoltzTraP2 26.3.1", "known_error": "In our tests on 28 metals, its plasma frequencies missed the measured ones by 13% in the median and were mostly too high, most of all in the magnets Fe and FeSn, at 1.7 and 2.6 times the measured."}, "notes": ["BoltzTraP2 interpolated the bands from 2160 irreducible k-points. The sums over the Fermi surface are at 300 K, without spin–orbit coupling. The plasma frequency is Drude's, unscreened. All electrons are taken to have one mean free path λ, which isn't calculated. Correlations that make electrons heavier are left out.", "The remaining notes are on the crystal's structure and ground state.", "r²SCAN puts Cu's and Ag's filled d levels too high, so such a compound's gap is typically 0.6 to 1.1 eV too narrow, and can close."], "caution": "Some of these results are doubtful; see the notes after them.", "structure": {"cell": {"a": 12.319, "b": 4.122, "c": 5.862}, "sites": [["Cu", "4c", 0.1805, 0.25, 0.0625], ["Sb", "4c", 0.0173, 0.25, 0.3347], ["Se", "4c", 0.3223, 0.25, 0.3449]], "relaxed_in": "r²SCAN", "starting_structure": "a guess, made by putting other elements into another crystal's structure, and relaxing or resizing it with learned potentials"}, "values": {"plasma_frequency_eV": 0.33, "rms_fermi_velocity_1e5_m_per_s": 2.42, "resistivity_times_mean_free_path_1e-16_ohm_m2": null, "lowest_plasma_frequency_eV": 0.24, "highest_plasma_frequency_eV": 0.41, "resistivity_times_mean_free_path_along_best_axis_1e-16_ohm_m2": 811, "resistivity_times_mean_free_path_along_worst_axis_1e-16_ohm_m2": null}, "ground_state": {"method": "r²SCAN", "program": "dft", "energy_above_hull_meV_per_atom": 0, "magnetic_order": "none"}, "notes_on_the_results": {"notes": ["The plasma frequency is 0.41 eV along b, 0.31 along c and 0.24 along a, with a root mean square of 0.33. On their own k-mesh, these sums have 0.017 states per eV and atom at the Fermi level.", "The resistivity times λ is 811 × 10⁻¹⁶ Ω m² along b, 1200 along c and 2000 along a, with a harmonic mean of 1200. A product of over 999 isn't given as a value, since it is only rough, and the k-mesh's noise can make it far too low.", "In this method it has few carriers, whose number rests on a slight overlap of the bands, so these figures are only rough."]}, "run_times": {"this_property": ["r²SCAN single point with band energies, 10 runs (12 atoms, 160 k-points): from 15 s (bands at 56 k-points) to 74 s (bands at 1,080 k-points) on 16 vCPUs (AMD EPYC), summing to 6.2 min.", "BoltzTraP2, band interpolation and Boltzmann transport, 5 runs (12 atoms, 6 bands): from 2 s (132 irreducible k-points) to 28 s (2,160 irreducible k-points) on 4 vCPUs (AMD EPYC), summing to 42 s.", "Together these used 1.7 vCPU-hours."]}}